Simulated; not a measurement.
{"material": "6H SiC(0001)B on Pnma LaYO₃(110)", "family": "junctions of semiconductors and insulators", "design": {"substrate": "LaYO3", "film": "SiC 6H", "fit": 1}, "method": "One abrupt interface between two stoichiometric slabs in vacuum, at 0 K, with the film strained to the substrate. Indices are on the axes of each space group's standard setting. Each crystal was relaxed beforehand in r²SCAN+rVV10 in VASP. The learned potential PET-MAD ranked its faces and endings, and with D3 chose the arrangement, and but for magnetic metals and some other magnets set the film's thinning and inner displacements and each slab's far face, which DFT holds as they are. r²SCAN+rVV10 in our DFT code (PAW, 480 eV, dipole correction) relaxed up to 6 Å on each side of the interface, and the same atoms of each slab alone, for up to three pairs of endings. The values are those of the pair with the highest work of separation less the cost of its two cuts, which is the potential's less what the bare slabs gain in DFT. Band edges are those of the unstrained bulk crystals in HSE06, plus any spin–orbit shift from r²SCAN in VASP, lined up by the atoms' potentials in each slab's middle, and followed to the interface along any field there.", "check_against_measurements": {"summary": "The valence offsets were compared with published measurements on 103 pairs, whatever face was measured, and the conduction offsets on 40, many of them derived from measured gaps. They were 0.91 and 0.93 eV off (root mean square). Half of the valence offsets were within 0.38 eV, but 19 missed by over 1 eV, and the worst by 3.9 eV. Sorted afterwards, those with a face that is said to be made neutral by a partly filled plane, or with a warning of a field, did no better than predicting no change, and those with a gap of over 6 eV were about 1.2 eV off. The work and the dipole are unchecked. About a fifth of the library was added after this comparison: most of its magnets, ordered alloys and semimetals, every crystal of over 24 atoms, and those with Pr, Nd or a noble gas.", "properties": {"valence offset": {"bar": "missed, with a mean error in a change of 0.92 eV, against a bar of 0.35 and 1.76 for predicting no change", "least_change_taken_as_resolved": "0.95 eV"}, "conduction offset": {"bar": "missed, with a mean error in a change of 0.70 eV, against a bar of 0.35 and 1.42 for predicting no change", "least_change_taken_as_resolved": "0.95 eV"}}}, "warnings": ["Nothing tests how far the two crystals would react in time, or whether this interface could be grown. Other faces, endings or oxygen contents can give very different values."], "caution": "Some of these results are doubtful; see the notes after them.", "substrate": {"formula": "LaYO3", "space_group": "Pnma", "lattice_lengths_A": [6.075, 8.487, 5.868], "face": "(110)", "cells_in_the_ending": 1, "outer_planes_before_relaxing": "La, O₂ at 0.4 Å, O at 0.9 Å, Y₂ at 1.5 Å (the cut goes through a plane of LaO₃, and leaves it partly filled, with O₂)", "on_the_relaxed_bare_face": "each element's outermost atom lies at a depth of 0.0 Å for La, 0.2 Å for O and 1.3 Å for Y", "hse06_gap_eV": 6.36, "r2scan_rvv10_gap_without_spin_orbit_coupling_eV": 4.99, "spin_orbit_coupling_included": true, "bare_ionisation_energy_eV": 5.27, "bare_electron_affinity_eV": -1.08}, "film": {"formula": "SiC", "space_group": "P6_3mc (6H)", "lattice_lengths_A": [3.074, 3.074, 15.086], "face": "(0001)B", "cells_in_the_ending": 4, "outer_planes_before_relaxing": "Si, C₄ at 1.9 Å, Si₄ at 2.5 Å", "on_the_relaxed_bare_face": "each element's outermost atom lies at a depth of 0.0 Å for Si and 0.9 Å for C", "note": "The lattice lengths are the unstrained crystal's, and the bare levels the strained film's.", "hse06_gap_eV": 2.91, "r2scan_rvv10_gap_without_spin_orbit_coupling_eV": 2.36, "spin_orbit_coupling_included": false, "bare_ionisation_energy_eV": 5.38, "bare_electron_affinity_eV": 2.46}, "fit": "8 cells of SiC(0001)B on 1 of LaYO₃(110), with [11-20] along [001], in 61.2 Å² and 224 atoms; the film is strained by −2.0% and −4.6% in the plane and +0.7% along its normal", "values": {"valence_offset_eV": 3.01, "conduction_offset_eV": -0.43, "work_of_separation_J_per_m2": 2.54, "shortest_distance_across_A": 1.61, "interface_dipole_eV": 3.11, "alignment": "straddling (type I), with the lower conduction edge in SiC and the higher valence edge in SiC"}, "standard_errors": {"valence_offset_eV": 0.08, "conduction_offset_eV": 0.08, "interface_dipole_eV": 0.07}, "definitions": {"valence_offset_eV": "The film's valence edge less the substrate's.", "conduction_offset_eV": "The film's conduction edge less the substrate's.", "work_of_separation_J_per_m2": "The energy to part the interface into two relaxed slabs, with the film still strained.", "shortest_distance_across_A": "The shortest distance between an atom of the substrate and one of the film.", "interface_dipole_eV": "How far joining raises the film's levels against the substrate's, from where a common vacuum level puts them.", "standard_errors": "Rough allowances for tied endings, a field in a slab, charge in r²SCAN's bands or a semimetal's gap on the k-mesh. They aren't statistical, and leave out the method's own error."}, "search": ["the learned potential PET-MAD, with D3's dispersion, relaxed 48 placings of 3 pairs of endings, and has a work of separation of 2.62 J/m² for this one", "LaYO₃ ends, before relaxing and in one cell of its face, in La, O₂ at 0.4 Å, O at 0.9 Å, Y₂ at 1.5 Å (the cut goes through a plane of LaO₃, and leaves it partly filled, with O₂)", "SiC(0001)B is made neutral by a partly filled outer plane, and ends, before relaxing and in 4 cells of its face, in Si, C₄ at 1.9 Å, Si₄ at 2.5 Å"], "other_endings": ["in the same DFT with SiC ending in another arrangement of the same planes, which ranks 0.02 J/m² behind: valence offset +3.09 eV, conduction offset −0.35 eV, dipole +3.16 eV and work of separation 2.54 J/m², with a bare ionisation energy of 5.34 eV for SiC and Si–O nearest across (its joined cell's furthest atom, of Si, moved 1.84 Å; less sure, for a field in a slab, states deep in a bare slab's gap, a rearranged joined cell and a rearranged bare slab)", "in the same DFT with SiC ending in C₃, Si₄ at 0.6 Å, C₄ at 2.5 Å, which ranks 0.67 J/m² behind: valence offset +1.74 eV, conduction offset −1.70 eV, dipole +3.15 eV and work of separation 2.09 J/m², with a bare ionisation energy of 6.69 eV for SiC and Si–O nearest across (its joined cell's furthest atom, of C, moved 1.27 Å; less sure, for a field in a slab, states deep in a bare slab's gap and a rearranged joined cell)", "another pair of endings ties with the first, in this ranking or in the potential's alone, so its values could have come first"], "bonding": "shortest distance across 1.61 Å (Si–O, the film's atom first); contacts within 1.17 times their covalent radii and 0.7 Å of both atoms' shortest: Si–O 4.9 per nm² at 1.61–1.67 Å, C–La 4.9 per nm² at 2.55–3.11 Å, C–Y 4.9 per nm² at 2.76–3.04 Å, Si–La 1.6 per nm² at 2.98 Å, Si–Y 3.3 per nm² at 3.26–3.46 Å", "structure": {"cell_A": [[5.868, 0.0, 0.0], [0.0, 10.437, 0.0], [0.0, 0.0, 56.0]], "symbols": "La O O O Y Y O O La O O La O O Y Y O O La O O La O O Y Y O O La O O La O O Y Y O O La O O La O O Y Y O O La O O La O O Y Y O O La O O La O O Y Y O O La O O La O O Y Y O O O La Si Si Si C C C C Si Si Si Si C C C C Si Si Si Si C C C C Si Si Si Si C C C C Si Si Si Si C C C C Si Si Si Si C C C C Si Si Si Si C C C C Si Si Si Si C C C C Si Si Si Si C C C C Si Si Si Si C C C C Si Si Si Si C C C C Si Si Si Si C C C C Si Si Si Si C C C C Si Si Si Si C C C C Si Si Si Si C C C C Si Si Si Si C C C C Si Si Si Si C C C C Si Si Si Si C C C C Si", "substrate_atoms": 80, "positions_from_the_learned_potential_A": [[0.0, 0.41, 6.94], [0.98, 8.81, 7.26], [3.73, 0.08, 7.35], [5.11, 2.58, 7.63], [3.12, 2.03, 8.32], [0.06, 7.21, 8.36], [1.22, 0.8, 8.87], [2.2, 3.8, 9.21], [2.73, 9.2, 9.1], [4.95, 5.61, 9.52], [1.75, 7.03, 9.58], [0.0, 3.44, 9.67], [5.05, 8.65, 9.69], [4.03, 1.31, 10.11], [5.86, 0.15, 10.74], [2.99, 5.4, 10.57], [1.8, 9.46, 11.29], [0.74, 2.08, 11.64], [0.1, 7.22, 11.7], [4.04, 3.84, 11.87], [1.2, 5.17, 12.0], [3.01, 1.76, 12.19], [3.7, 6.89, 12.21], [4.74, 10.0, 12.53], [2.93, 8.84, 13.14], [0.0, 3.62, 13.14], [1.13, 7.68, 13.76], [2.17, 0.34, 14.08], [2.84, 5.52, 14.13], [4.74, 2.06, 14.31], [1.81, 3.41, 14.44], [5.77, 10.39, 14.62], [5.1, 5.13, 14.67], [4.06, 8.23, 15.0], [0.0, 7.07, 15.61], [2.93, 1.85, 15.61], [1.81, 5.91, 16.23], [0.76, 9.01, 16.55], [0.09, 3.75, 16.6], [4.06, 0.29, 16.78], [1.13, 1.64, 16.91], [3.03, 8.62, 17.09], [3.7, 3.37, 17.14], [4.74, 6.47, 17.47], [2.93, 5.3, 18.08], [0.0, 0.08, 18.08], [1.13, 4.14, 18.7], [2.17, 7.24, 19.02], [2.84, 1.99, 19.07], [4.74, 8.96, 19.25], [1.81, 10.31, 19.38], [5.77, 6.85, 19.56], [5.1, 1.6, 19.61], [4.06, 4.7, 19.94], [0.0, 3.54, 20.55], [2.93, 8.75, 20.55], [1.68, 2.23, 21.22], [0.76, 5.27, 21.85], [0.11, 0.19, 21.49], [4.17, 7.25, 21.79], [1.19, 8.5, 21.91], [3.13, 5.18, 22.25], [3.7, 10.28, 21.99], [4.62, 2.95, 22.32], [2.93, 1.71, 22.93], [0.13, 7.01, 23.23], [1.02, 0.63, 23.68], [2.39, 3.45, 24.29], [2.93, 8.86, 23.87], [4.71, 5.51, 24.19], [2.12, 6.61, 24.37], [0.08, 3.53, 24.09], [5.05, 8.49, 24.56], [3.86, 0.71, 24.76], [5.76, 10.32, 25.41], [3.46, 5.71, 26.0], [1.81, 9.25, 25.92], [0.43, 2.11, 26.1], [4.5, 3.71, 26.05], [2.74, 1.99, 26.3], [1.65, 0.01, 49.04], [4.68, 0.01, 49.05], [0.23, 7.9, 49.06], [0.23, 6.13, 48.76], [4.59, 8.73, 48.74], [3.16, 6.18, 48.74], [1.74, 8.73, 48.74], [0.23, 6.13, 46.77], [4.6, 8.73, 46.86], [3.16, 6.16, 46.87], [1.72, 8.73, 46.87], [1.69, 0.02, 46.2], [3.16, 7.85, 46.18], [4.64, 0.02, 46.2], [0.23, 7.87, 46.2], [1.69, 0.02, 44.31], [3.16, 7.85, 44.31], [4.63, 0.02, 44.31], [0.23, 7.85, 44.31], [4.63, 6.96, 43.65], [3.16, 9.57, 43.65], [1.69, 6.96, 43.65], [0.23, 9.57, 43.65], [4.63, 6.96, 41.78], [3.16, 9.57, 41.78], [1.69, 6.96, 41.78], [0.23, 9.57, 41.78], [0.23, 6.07, 41.12], [4.63, 8.68, 41.12], [3.16, 6.07, 41.12], [1.69, 8.68, 41.12], [0.23, 6.08, 39.24], [4.63, 8.69, 39.24], [3.16, 6.08, 39.24], [1.69, 8.69, 39.24], [4.63, 6.96, 38.58], [3.16, 9.57, 38.58], [1.69, 6.96, 38.58], [0.23, 9.57, 38.58], [4.63, 6.97, 36.71], [3.16, 9.58, 36.71], [1.69, 6.97, 36.71], [0.23, 9.58, 36.71], [1.69, 0.03, 36.06], [3.16, 7.85, 36.06], [4.63, 0.03, 36.06], [0.23, 7.85, 36.06], [1.69, 0.03, 34.18], [3.16, 7.86, 34.18], [4.63, 0.03, 34.18], [0.23, 7.86, 34.18], [0.23, 6.13, 33.53], [4.63, 8.74, 33.53], [3.16, 6.13, 33.53], [1.7, 8.74, 33.53], [0.21, 6.12, 31.62], [4.63, 8.74, 31.62], [3.16, 6.11, 31.63], [1.68, 8.7, 31.64], [1.7, 0.0, 31.05], [3.16, 7.83, 30.99], [4.63, 0.04, 30.89], [0.22, 7.84, 30.96], [1.71, 0.05, 29.22], [3.25, 7.77, 29.14], [4.66, 0.01, 28.93], [0.14, 7.76, 29.06], [4.61, 6.87, 28.36], [3.12, 9.52, 28.5], [1.71, 7.08, 28.33], [0.31, 9.53, 28.38], [1.78, 8.77, 27.46], [4.58, 5.23, 49.04], [1.74, 5.23, 49.05], [3.16, 2.69, 49.06], [3.16, 0.92, 48.76], [1.65, 3.51, 48.74], [0.23, 0.96, 48.74], [4.67, 3.51, 48.74], [3.16, 0.91, 46.77], [1.67, 3.51, 46.86], [0.23, 0.94, 46.87], [4.65, 3.51, 46.87], [4.62, 5.24, 46.2], [0.23, 2.64, 46.18], [1.7, 5.24, 46.2], [3.16, 2.65, 46.2], [4.63, 5.24, 44.31], [0.23, 2.63, 44.31], [1.69, 5.24, 44.31], [3.16, 2.63, 44.31], [1.69, 1.74, 43.65], [0.23, 4.35, 43.65], [4.63, 1.74, 43.65], [3.16, 4.35, 43.65], [1.69, 1.74, 41.78], [0.23, 4.35, 41.78], [4.63, 1.74, 41.78], [3.16, 4.35, 41.78], [3.16, 0.85, 41.12], [1.69, 3.46, 41.12], [0.23, 0.85, 41.12], [4.63, 3.46, 41.12], [3.16, 0.86, 39.24], [1.69, 3.47, 39.24], [0.23, 0.86, 39.24], [4.63, 3.47, 39.24], [1.69, 1.75, 38.58], [0.23, 4.36, 38.58], [4.63, 1.75, 38.58], [3.16, 4.36, 38.58], [1.69, 1.75, 36.71], [0.23, 4.36, 36.71], [4.63, 1.75, 36.71], [3.16, 4.36, 36.71], [4.63, 5.24, 36.06], [0.23, 2.64, 36.06], [1.69, 5.24, 36.06], [3.16, 2.64, 36.06], [4.63, 5.25, 34.18], [0.23, 2.64, 34.18], [1.69, 5.25, 34.18], [3.16, 2.64, 34.18], [3.16, 0.92, 33.53], [1.7, 3.52, 33.53], [0.23, 0.92, 33.53], [4.63, 3.52, 33.53], [3.18, 0.91, 31.63], [1.72, 3.56, 31.66], [0.21, 0.87, 31.68], [4.63, 3.55, 31.68], [4.63, 5.23, 30.95], [0.24, 2.62, 31.13], [1.68, 5.27, 30.9], [3.19, 2.66, 31.03], [4.59, 5.19, 29.03], [0.33, 2.57, 29.34], [1.68, 5.23, 28.91], [3.17, 2.7, 29.17], [1.73, 1.72, 28.64], [0.21, 4.21, 28.46], [4.68, 1.84, 28.42], [3.12, 4.35, 28.36], [5.46, 3.03, 27.19]], "relaxed_positions_A": [[0.0, 0.41, 6.94], [0.98, 8.81, 7.26], [3.73, 0.08, 7.35], [5.11, 2.58, 7.63], [3.12, 2.03, 8.32], [0.06, 7.21, 8.36], [1.22, 0.8, 8.87], [2.2, 3.8, 9.21], [2.73, 9.2, 9.1], [4.95, 5.61, 9.52], [1.75, 7.03, 9.58], [0.0, 3.44, 9.67], [5.05, 8.65, 9.69], [4.03, 1.31, 10.11], [5.86, 0.15, 10.74], [2.99, 5.4, 10.57], [1.8, 9.46, 11.29], [0.74, 2.08, 11.64], [0.1, 7.22, 11.7], [4.04, 3.84, 11.87], [1.2, 5.17, 12.0], [3.01, 1.76, 12.19], [3.7, 6.89, 12.21], [4.74, 10.0, 12.53], [2.93, 8.84, 13.14], [0.0, 3.62, 13.14], [1.13, 7.68, 13.76], [2.17, 0.34, 14.08], [2.84, 5.52, 14.13], [4.74, 2.06, 14.31], [1.81, 3.41, 14.44], [5.77, 10.39, 14.62], [5.1, 5.13, 14.67], [4.06, 8.23, 15.0], [0.0, 7.07, 15.61], [2.93, 1.85, 15.61], [1.81, 5.91, 16.23], [0.76, 9.01, 16.55], [0.09, 3.75, 16.6], [4.06, 0.29, 16.78], [1.13, 1.64, 16.91], [3.03, 8.62, 17.09], [3.7, 3.37, 17.14], [4.74, 6.47, 17.47], [2.93, 5.3, 18.08], [0.0, 0.08, 18.08], [1.13, 4.14, 18.7], [2.17, 7.24, 19.02], [2.84, 1.99, 19.07], [4.74, 8.96, 19.25], [1.81, 10.31, 19.38], [5.77, 6.85, 19.56], [5.1, 1.6, 19.61], [4.06, 4.7, 19.94], [0.0, 3.54, 20.55], [2.93, 8.75, 20.55], [1.69, 2.25, 21.21], [0.75, 5.27, 21.84], [0.1, 0.19, 21.52], [4.17, 7.27, 21.78], [1.17, 8.5, 21.86], [3.11, 5.2, 22.29], [3.69, 10.29, 21.97], [4.66, 2.9, 22.31], [2.93, 1.71, 22.93], [0.12, 7.04, 23.24], [1.05, 0.58, 23.69], [2.38, 3.48, 24.21], [2.92, 8.89, 23.87], [4.7, 5.56, 24.19], [2.12, 6.6, 24.31], [0.07, 3.58, 24.08], [5.04, 8.54, 24.54], [3.86, 0.73, 24.78], [5.76, 10.34, 25.47], [3.48, 5.8, 26.03], [1.78, 9.16, 25.9], [0.42, 2.16, 26.06], [4.5, 3.79, 26.05], [2.74, 2.07, 26.3], [1.65, 0.02, 49.05], [4.68, 0.02, 49.05], [0.23, 7.92, 49.06], [0.23, 6.15, 48.76], [4.59, 8.74, 48.74], [3.17, 6.19, 48.74], [1.74, 8.74, 48.75], [0.23, 6.14, 46.77], [4.61, 8.74, 46.87], [3.17, 6.17, 46.88], [1.73, 8.74, 46.87], [1.69, 0.03, 46.21], [3.17, 7.87, 46.18], [4.64, 0.04, 46.21], [0.23, 7.88, 46.21], [1.7, 0.03, 44.32], [3.17, 7.86, 44.32], [4.63, 0.03, 44.32], [0.23, 7.86, 44.32], [4.63, 6.97, 43.66], [3.17, 9.58, 43.66], [1.7, 6.97, 43.66], [0.23, 9.58, 43.66], [4.63, 6.97, 41.79], [3.17, 9.58, 41.79], [1.7, 6.97, 41.79], [0.23, 9.58, 41.79], [0.23, 6.08, 41.13], [4.63, 8.69, 41.13], [3.17, 6.08, 41.13], [1.7, 8.69, 41.13], [0.23, 6.09, 39.25], [4.63, 8.7, 39.25], [3.17, 6.09, 39.25], [1.7, 8.7, 39.25], [4.63, 6.98, 38.59], [3.17, 9.59, 38.59], [1.7, 6.98, 38.59], [0.23, 9.59, 38.59], [4.63, 6.98, 36.72], [3.17, 9.59, 36.72], [1.7, 6.98, 36.72], [0.23, 9.59, 36.72], [1.7, 0.04, 36.06], [3.17, 7.86, 36.06], [4.63, 0.04, 36.06], [0.23, 7.86, 36.06], [1.7, 0.04, 34.19], [3.17, 7.87, 34.19], [4.63, 0.04, 34.19], [0.23, 7.87, 34.19], [0.23, 6.14, 33.53], [4.63, 8.75, 33.53], [3.17, 6.14, 33.53], [1.7, 8.75, 33.53], [0.22, 6.13, 31.62], [4.64, 8.76, 31.63], [3.16, 6.12, 31.63], [1.7, 8.72, 31.65], [1.7, 0.02, 31.06], [3.17, 7.85, 31.01], [4.64, 0.04, 30.89], [0.23, 7.86, 30.96], [1.73, 0.07, 29.22], [3.25, 7.79, 29.15], [4.66, 0.03, 28.92], [0.15, 7.79, 29.07], [4.62, 6.91, 28.36], [3.13, 9.54, 28.47], [1.72, 7.08, 28.33], [0.32, 9.56, 28.38], [1.77, 8.78, 27.47], [4.59, 5.24, 49.05], [1.75, 5.24, 49.05], [3.17, 2.7, 49.06], [3.17, 0.93, 48.76], [1.66, 3.52, 48.74], [0.23, 0.97, 48.74], [4.68, 3.52, 48.75], [3.17, 0.92, 46.77], [1.68, 3.52, 46.87], [0.23, 0.95, 46.88], [4.66, 3.52, 46.87], [4.63, 5.25, 46.21], [0.23, 2.65, 46.18], [1.71, 5.25, 46.21], [3.17, 2.66, 46.21], [4.63, 5.25, 44.32], [0.23, 2.64, 44.32], [1.7, 5.25, 44.32], [3.17, 2.64, 44.32], [1.7, 1.75, 43.66], [0.23, 4.36, 43.66], [4.63, 1.75, 43.66], [3.17, 4.36, 43.66], [1.7, 1.75, 41.79], [0.23, 4.36, 41.79], [4.63, 1.75, 41.79], [3.17, 4.36, 41.79], [3.17, 0.87, 41.13], [1.7, 3.48, 41.13], [0.23, 0.87, 41.13], [4.63, 3.48, 41.13], [3.17, 0.87, 39.25], [1.7, 3.48, 39.25], [0.23, 0.87, 39.25], [4.63, 3.48, 39.25], [1.7, 1.76, 38.59], [0.23, 4.37, 38.59], [4.63, 1.76, 38.59], [3.17, 4.37, 38.59], [1.7, 1.76, 36.72], [0.23, 4.37, 36.72], [4.63, 1.76, 36.72], [3.17, 4.37, 36.72], [4.63, 5.26, 36.06], [0.23, 2.65, 36.06], [1.7, 5.26, 36.06], [3.17, 2.65, 36.06], [4.63, 5.26, 34.19], [0.23, 2.65, 34.19], [1.7, 5.26, 34.19], [3.17, 2.65, 34.19], [3.17, 0.93, 33.53], [1.7, 3.54, 33.53], [0.23, 0.93, 33.53], [4.63, 3.54, 33.53], [3.19, 0.92, 31.64], [1.72, 3.56, 31.66], [0.23, 0.89, 31.67], [4.64, 3.55, 31.68], [4.63, 5.24, 30.97], [0.24, 2.64, 31.11], [1.68, 5.27, 30.91], [3.19, 2.66, 31.04], [4.59, 5.22, 29.05], [0.33, 2.59, 29.32], [1.68, 5.26, 28.94], [3.17, 2.71, 29.18], [1.75, 1.75, 28.63], [0.21, 4.25, 28.45], [4.68, 1.86, 28.41], [3.12, 4.36, 28.37], [5.45, 3.07, 27.18]], "largest_force_eV_per_A": 0.078}, "notes_on_the_results": {"warnings": ["The slab of LaYO₃ carries a field, by which its levels are put 0.29 eV lower at the interface than in its middle. The values are less sure for that.", "LaYO₃'s bare levels, and so the dipole, are those of its partly filled plane, and may be far from a real surface's. So may the line-up, where the crystals hardly bond.", "The slab of SiC carries a field, by which its levels are put 0.35 eV higher at the interface than in its middle. The values are less sure for that.", "Alone, the slab of SiC has states deep in its gap, as a face that isn't fully reconstructed does. Its bare levels, the dipole and the work may therefore be far from a real surface's, and so may the line-up where the crystals hardly bond.", "The joined cell has rearranged, moving an atom of Si in SiC by 2.7 Å, and another search could end elsewhere.", "Alone, the slab of SiC has rearranged, moving an atom of Si by 2.0 Å, much as in the joined cell. Its bare levels are that slab's, and the work is measured against it."]}, "run_times": ["structure search with the learned potential PET-MAD and D3 (224 atoms): 1,158 s on 16 vCPUs (AMD EPYC).", "r²SCAN+rVV10 potentials and edges of a bulk crystal in our DFT code, 2 runs (12 to 20 atoms): 8 to 10 s each on 16 vCPUs (AMD EPYC).", "HSE06 band edges of a bulk crystal in our DFT code (20 atoms): 29 s on 60 vCPUs (AMD EPYC).", "HSE06 band edges of a bulk crystal in our DFT code (12 atoms): 13 s on 16 vCPUs (Intel Xeon).", "r²SCAN+rVV10 relaxation of a slab in our DFT code, 2 runs (224 atoms): 1,906 to 2,814 s each on 16 vCPUs (Intel Xeon).", "r²SCAN+rVV10 single point of a slab in our DFT code, 7 runs (80 to 224 atoms): 54 to 235 s each on 16 vCPUs (AMD EPYC, Intel Xeon).", "r²SCAN+rVV10 relaxation of a slab in our DFT code, 6 runs (80 to 224 atoms): 160 to 3,032 s each on 16 vCPUs (Intel Xeon)."]}